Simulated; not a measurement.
{"material": "P4/nmm LaSF(001) on Pnma Sb₂S₃(100)", "family": "junctions of semiconductors and insulators", "design": {"substrate": "Sb2S3", "film": "LaSF", "fit": 1}, "method": "One abrupt interface between two stoichiometric slabs in vacuum, at 0 K, with the film strained to the substrate. Indices are on the axes of each space group's standard setting. Each crystal was relaxed beforehand in r²SCAN+rVV10 in VASP. The learned potential PET-MAD ranked its faces and endings, and with D3 chose the arrangement, and but for magnetic metals and some other magnets set the film's thinning and inner displacements and each slab's far face, which DFT holds as they are. r²SCAN+rVV10 in our DFT code (PAW, 480 eV, dipole correction) relaxed up to 6 Å on each side of the interface, and the same atoms of each slab alone, for up to three pairs of endings. The values are those of the pair with the highest work of separation less the cost of its two cuts, which is the potential's less what the bare slabs gain in DFT. Band edges are those of the unstrained bulk crystals in HSE06, plus any spin–orbit shift from r²SCAN in VASP, lined up by the atoms' potentials in each slab's middle, and followed to the interface along any field there.", "check_against_measurements": {"summary": "The valence offsets were compared with published measurements on 103 pairs, whatever face was measured, and the conduction offsets on 40, many of them derived from measured gaps. They were 0.91 and 0.93 eV off (root mean square). Half of the valence offsets were within 0.38 eV, but 19 missed by over 1 eV, and the worst by 3.9 eV. Sorted afterwards, those with a face that is said to be made neutral by a partly filled plane, or with a warning of a field, did no better than predicting no change, and those with a gap of over 6 eV were about 1.2 eV off. The work and the dipole are unchecked. About a fifth of the library was added after this comparison: most of its magnets, ordered alloys and semimetals, every crystal of over 24 atoms, and those with Pr, Nd or a noble gas.", "properties": {"valence offset": {"bar": "missed, with a mean error in a change of 0.92 eV, against a bar of 0.35 and 1.76 for predicting no change", "least_change_taken_as_resolved": "0.95 eV"}, "conduction offset": {"bar": "missed, with a mean error in a change of 0.70 eV, against a bar of 0.35 and 1.42 for predicting no change", "least_change_taken_as_resolved": "0.95 eV"}}}, "warnings": ["Nothing tests how far the two crystals would react in time, or whether this interface could be grown. Other faces, endings or oxygen contents can give very different values."], "substrate": {"formula": "Sb2S3", "space_group": "Pnma", "lattice_lengths_A": [11.443, 3.839, 11.22], "face": "(100)", "cells_in_the_ending": 1, "outer_planes_before_relaxing": "S, SbS at 0.8 Å, SbS at 1.9 Å, SbS at 2.8 Å", "on_the_relaxed_bare_face": "each element's outermost atom lies at a depth of 0.0 Å for S and 0.7 Å for Sb", "hse06_gap_eV": 1.78, "r2scan_rvv10_gap_without_spin_orbit_coupling_eV": 1.47, "spin_orbit_coupling_included": true, "bare_ionisation_energy_eV": 5.79, "bare_electron_affinity_eV": 4.0}, "film": {"formula": "LaSF", "space_group": "P4/nmm", "lattice_lengths_A": [4.039, 4.039, 6.932], "face": "(001)", "cells_in_the_ending": 1, "outer_planes_before_relaxing": "S, La at 0.8 Å, F₂ at 2.4 Å", "on_the_relaxed_bare_face": "each element's outermost atom lies at a depth of 0.0 Å for S, 0.9 Å for La and 2.5 Å for F", "note": "The lattice lengths are the unstrained crystal's, and the bare levels the strained film's.", "hse06_gap_eV": 2.35, "r2scan_rvv10_gap_without_spin_orbit_coupling_eV": 1.82, "spin_orbit_coupling_included": true, "bare_ionisation_energy_eV": 7.02, "bare_electron_affinity_eV": 4.67}, "fit": "8 cells of LaSF(001) on 3 of Sb₂S₃(100), with [1-10] along [001], in 129.2 Å² and 264 atoms; the film is strained by +0.8% and −1.8% in the plane and +0.6% along its normal", "values": {"valence_offset_eV": -0.98, "conduction_offset_eV": -0.41, "work_of_separation_J_per_m2": 0.26, "shortest_distance_across_A": 3.0, "interface_dipole_eV": 0.26, "alignment": "staggered (type II), with the lower conduction edge in LaSF and the higher valence edge in Sb₂S₃"}, "standard_errors": {}, "definitions": {"valence_offset_eV": "The film's valence edge less the substrate's.", "conduction_offset_eV": "The film's conduction edge less the substrate's.", "work_of_separation_J_per_m2": "The energy to part the interface into two relaxed slabs, with the film still strained.", "shortest_distance_across_A": "The shortest distance between an atom of the substrate and one of the film.", "interface_dipole_eV": "How far joining raises the film's levels against the substrate's, from where a common vacuum level puts them."}, "search": ["the learned potential PET-MAD, with D3's dispersion, relaxed 32 placings, and has a work of separation of 0.28 J/m² for this one", "Sb₂S₃ ends, before relaxing and in one cell of its face, in S, SbS at 0.8 Å, SbS at 1.9 Å, SbS at 2.8 Å", "LaSF ends, before relaxing and in one cell of its face, in S, La at 0.8 Å, F₂ at 2.4 Å"], "other_endings": [], "bonding": "shortest distance across 3.00 Å (S–S, the film's atom first); contacts within 1.17 times their covalent radii and 0.7 Å of both atoms' shortest: La–S 1.5 per nm² at 3.30–3.32 Å", "structure": {"cell_A": [[0.0, 11.22, 0.0], [-11.517, 0.0, 0.0], [0.0, 0.0, 57.6]], "symbols": "S Sb S S Sb Sb S S Sb S S Sb S S Sb Sb S S Sb S S Sb S S Sb Sb S S Sb S S Sb S S Sb Sb S S Sb S S Sb S S Sb Sb S S Sb S S Sb S S Sb Sb S S Sb S S Sb S S Sb Sb S S Sb S S Sb S S Sb Sb S S Sb S S Sb S S Sb Sb S S Sb S S Sb S S Sb Sb S S Sb S S Sb S S Sb Sb S S Sb S S Sb S S Sb Sb S S Sb S S La F F La S S La F F La S S La F F La S S La F F La S S La F F La S S La F F La S S La F F La S S La F F La S S La F F La S S La F F La S S La F F La S S La F F La S S La F F La S S La F F La S S La F F La S S La F F La S S La F F La S S La F F La S S La F F La S S La F F La S S La F F La S S La F F La S S La F F La S S La F F La S", "substrate_atoms": 120, "positions_from_the_learned_potential_A": [[-6.73, 2.08, 7.2], [-4.81, 0.43, 7.89], [-4.81, 4.95, 7.94], [-6.72, 9.77, 9.01], [-6.73, 3.83, 9.13], [-4.8, 7.6, 9.88], [-4.8, 1.31, 10.16], [-6.72, 6.25, 10.91], [-6.73, 10.8, 11.25], [-4.8, 9.02, 11.93], [-6.72, 3.47, 12.93], [-4.8, 5.22, 13.58], [-4.8, 0.68, 13.85], [-6.72, 6.98, 14.7], [-6.72, 1.95, 14.95], [-4.8, 9.27, 15.6], [-4.8, 4.24, 15.85], [-6.72, 10.54, 16.7], [-6.72, 6.0, 16.97], [-4.8, 7.75, 17.62], [-6.72, 2.14, 18.65], [-4.8, 0.39, 19.3], [-4.8, 4.93, 19.57], [-6.72, 9.85, 20.42], [-6.72, 3.66, 20.67], [-4.8, 7.56, 21.32], [-4.8, 1.37, 21.57], [-6.72, 6.29, 22.42], [-6.72, 10.83, 22.69], [-4.8, 9.08, 23.34], [-6.56, 3.42, 24.34], [-4.77, 5.22, 25.08], [-4.7, 0.55, 25.48], [-6.76, 6.87, 26.01], [-6.75, 2.04, 26.42], [-4.81, 9.53, 27.14], [-4.81, 4.25, 27.36], [-6.82, 10.63, 28.16], [-6.81, 6.05, 28.34], [-4.99, 7.58, 29.11], [-2.89, 2.08, 7.2], [-0.97, 0.43, 7.89], [-0.97, 4.95, 7.94], [-2.88, 9.77, 9.01], [-2.89, 3.83, 9.13], [-0.96, 7.6, 9.88], [-0.96, 1.31, 10.16], [-2.88, 6.25, 10.91], [-2.89, 10.8, 11.25], [-0.97, 9.02, 11.93], [-2.88, 3.47, 12.93], [-0.96, 5.22, 13.58], [-0.96, 0.68, 13.85], [-2.88, 6.98, 14.7], [-2.88, 1.95, 14.95], [-0.96, 9.27, 15.6], [-0.96, 4.24, 15.85], [-2.88, 10.54, 16.7], [-2.88, 6.0, 16.97], [-0.96, 7.75, 17.62], [-2.88, 2.14, 18.65], [-0.96, 0.39, 19.3], [-0.96, 4.93, 19.57], [-2.88, 9.85, 20.42], [-2.88, 3.66, 20.67], [-0.96, 7.56, 21.32], [-0.96, 1.37, 21.57], [-2.88, 6.29, 22.42], [-2.88, 10.83, 22.69], [-0.96, 9.08, 23.34], [-2.88, 3.36, 24.47], [-0.98, 5.21, 25.08], [-1.04, 0.56, 25.46], [-2.88, 6.97, 26.3], [-2.87, 1.97, 26.51], [-0.94, 9.5, 27.15], [-0.94, 4.24, 27.35], [-2.87, 10.45, 28.53], [-2.9, 5.96, 28.51], [-0.77, 7.59, 29.09], [-10.57, 2.08, 7.2], [-8.65, 0.43, 7.89], [-8.65, 4.95, 7.94], [-10.56, 9.77, 9.01], [-10.56, 3.83, 9.13], [-8.64, 7.6, 9.88], [-8.64, 1.31, 10.16], [-10.56, 6.25, 10.91], [-10.57, 10.8, 11.25], [-8.64, 9.02, 11.93], [-10.56, 3.47, 12.93], [-8.64, 5.22, 13.58], [-8.64, 0.68, 13.85], [-10.56, 6.98, 14.7], [-10.56, 1.95, 14.95], [-8.64, 9.27, 15.6], [-8.64, 4.24, 15.85], [-10.56, 10.54, 16.7], [-10.56, 6.0, 16.97], [-8.64, 7.75, 17.62], [-10.56, 2.14, 18.65], [-8.64, 0.39, 19.3], [-8.64, 4.93, 19.57], [-10.56, 9.85, 20.42], [-10.56, 3.66, 20.67], [-8.64, 7.56, 21.32], [-8.64, 1.37, 21.57], [-10.56, 6.29, 22.42], [-10.56, 10.83, 22.69], [-8.64, 9.08, 23.34], [-10.7, 3.42, 24.33], [-8.63, 5.18, 24.93], [-8.63, 0.82, 25.24], [-10.51, 6.87, 26.0], [-10.53, 2.04, 26.41], [-8.63, 9.49, 26.81], [-8.63, 4.0, 27.11], [-10.45, 10.63, 28.15], [-10.48, 6.05, 28.33], [-8.64, 7.91, 28.73], [-11.48, 1.67, 50.4], [-11.48, 4.47, 49.49], [-1.4, 3.07, 47.87], [-10.04, 3.07, 47.87], [-11.49, 1.67, 46.26], [-11.48, 4.48, 45.43], [-11.48, 1.67, 43.32], [-11.48, 4.48, 42.49], [-1.41, 3.07, 40.89], [-10.04, 3.07, 40.89], [-11.48, 1.67, 39.29], [-11.48, 4.48, 38.45], [-11.48, 1.67, 36.35], [-11.48, 4.48, 35.53], [-1.4, 3.07, 33.9], [-10.05, 3.06, 33.89], [-11.48, 1.68, 32.28], [-11.5, 4.48, 31.33], [-11.48, 7.28, 50.4], [-11.48, 10.08, 49.49], [-1.4, 8.68, 47.87], [-10.04, 8.68, 47.87], [-11.49, 7.28, 46.26], [-11.48, 10.09, 45.43], [-11.48, 7.28, 43.32], [-11.48, 10.09, 42.49], [-1.41, 8.68, 40.89], [-10.04, 8.68, 40.89], [-11.48, 7.28, 39.29], [-11.48, 10.09, 38.45], [-11.48, 7.28, 36.35], [-11.48, 10.09, 35.49], [-1.4, 8.7, 33.91], [-10.05, 8.71, 33.9], [-11.51, 7.3, 32.27], [-11.49, 10.14, 31.44], [-8.6, 10.09, 50.4], [-8.6, 1.67, 49.49], [-10.04, 0.26, 47.87], [-7.16, 0.27, 47.87], [-8.61, 10.08, 46.26], [-8.6, 1.67, 45.43], [-8.6, 10.09, 43.32], [-8.6, 1.67, 42.49], [-10.04, 0.27, 40.89], [-7.16, 0.27, 40.89], [-8.6, 10.09, 39.29], [-8.6, 1.67, 38.45], [-8.6, 10.09, 36.35], [-8.6, 1.66, 35.53], [-10.01, 0.29, 33.88], [-7.19, 0.29, 33.88], [-8.6, 10.11, 32.22], [-8.6, 1.69, 31.29], [-5.72, 1.67, 50.4], [-5.72, 4.47, 49.49], [-7.16, 3.07, 47.87], [-4.28, 3.07, 47.87], [-5.73, 1.67, 46.26], [-5.72, 4.48, 45.43], [-5.72, 1.67, 43.32], [-5.72, 4.48, 42.49], [-7.16, 3.07, 40.89], [-4.28, 3.07, 40.89], [-5.72, 1.67, 39.29], [-5.72, 4.48, 38.45], [-5.72, 1.67, 36.35], [-5.72, 4.48, 35.53], [-7.15, 3.06, 33.89], [-4.29, 3.07, 33.9], [-5.72, 1.68, 32.28], [-5.7, 4.48, 31.33], [-8.6, 4.48, 50.4], [-8.6, 7.28, 49.49], [-10.04, 5.87, 47.87], [-7.16, 5.88, 47.87], [-8.61, 4.47, 46.26], [-8.6, 7.28, 45.43], [-8.6, 4.48, 43.32], [-8.6, 7.28, 42.49], [-10.04, 5.88, 40.89], [-7.16, 5.88, 40.89], [-8.6, 4.48, 39.29], [-8.6, 7.28, 38.45], [-8.6, 4.48, 36.35], [-8.6, 7.28, 35.48], [-10.09, 5.83, 33.93], [-7.12, 5.83, 33.93], [-8.6, 4.44, 32.35], [-8.6, 7.17, 31.63], [-5.72, 7.28, 50.4], [-5.72, 10.08, 49.49], [-7.16, 8.68, 47.87], [-4.28, 8.68, 47.87], [-5.73, 7.28, 46.26], [-5.72, 10.09, 45.43], [-5.72, 7.28, 43.32], [-5.72, 10.09, 42.49], [-7.16, 8.68, 40.89], [-4.28, 8.68, 40.89], [-5.72, 7.28, 39.29], [-5.72, 10.09, 38.45], [-5.72, 7.28, 36.35], [-5.72, 10.09, 35.49], [-7.15, 8.71, 33.9], [-4.28, 8.71, 33.91], [-5.69, 7.3, 32.26], [-5.71, 10.14, 31.44], [-2.84, 10.09, 50.4], [-2.85, 1.67, 49.49], [-4.28, 0.26, 47.87], [-1.4, 0.27, 47.87], [-2.85, 10.08, 46.26], [-2.84, 1.67, 45.43], [-2.84, 10.09, 43.32], [-2.84, 1.67, 42.49], [-4.28, 0.27, 40.89], [-1.41, 0.27, 40.89], [-2.85, 10.09, 39.29], [-2.84, 1.67, 38.45], [-2.84, 10.09, 36.35], [-2.84, 1.66, 35.52], [-4.26, 0.3, 33.89], [-1.42, 0.3, 33.89], [-2.85, 10.14, 32.21], [-2.84, 1.73, 31.32], [-2.84, 4.48, 50.4], [-2.85, 7.28, 49.49], [-4.28, 5.87, 47.87], [-1.4, 5.88, 47.87], [-2.85, 4.47, 46.26], [-2.84, 7.28, 45.43], [-2.84, 4.48, 43.32], [-2.84, 7.28, 42.49], [-4.28, 5.88, 40.89], [-1.41, 5.88, 40.89], [-2.85, 4.48, 39.29], [-2.84, 7.28, 38.45], [-2.84, 4.48, 36.35], [-2.84, 7.29, 35.49], [-4.3, 5.85, 33.92], [-1.39, 5.86, 33.92], [-2.84, 4.45, 32.33], [-2.85, 7.26, 31.57]], "relaxed_positions_A": [[-6.73, 2.08, 7.2], [-4.81, 0.43, 7.89], [-4.81, 4.95, 7.94], [-6.72, 9.77, 9.01], [-6.73, 3.83, 9.13], [-4.8, 7.6, 9.88], [-4.8, 1.31, 10.16], [-6.72, 6.25, 10.91], [-6.73, 10.8, 11.25], [-4.8, 9.02, 11.93], [-6.72, 3.47, 12.93], [-4.8, 5.22, 13.58], [-4.8, 0.68, 13.85], [-6.72, 6.98, 14.7], [-6.72, 1.95, 14.95], [-4.8, 9.27, 15.6], [-4.8, 4.24, 15.85], [-6.72, 10.54, 16.7], [-6.72, 6.0, 16.97], [-4.8, 7.75, 17.62], [-6.72, 2.14, 18.65], [-4.8, 0.39, 19.3], [-4.8, 4.93, 19.57], [-6.72, 9.85, 20.42], [-6.72, 3.66, 20.67], [-4.8, 7.56, 21.32], [-4.8, 1.37, 21.57], [-6.72, 6.29, 22.42], [-6.72, 10.83, 22.69], [-4.8, 9.08, 23.34], [-6.57, 3.42, 24.33], [-4.78, 5.22, 25.05], [-4.73, 0.56, 25.42], [-6.75, 6.88, 26.01], [-6.72, 1.99, 26.39], [-4.8, 9.44, 27.19], [-4.79, 4.25, 27.33], [-6.81, 10.61, 28.14], [-6.79, 6.04, 28.33], [-4.98, 7.61, 29.11], [-2.89, 2.08, 7.2], [-0.97, 0.43, 7.89], [-0.97, 4.95, 7.94], [-2.88, 9.77, 9.01], [-2.89, 3.83, 9.13], [-0.96, 7.6, 9.88], [-0.96, 1.31, 10.16], [-2.88, 6.25, 10.91], [-2.89, 10.8, 11.25], [-0.97, 9.02, 11.93], [-2.88, 3.47, 12.93], [-0.96, 5.22, 13.58], [-0.96, 0.68, 13.85], [-2.88, 6.98, 14.7], [-2.88, 1.95, 14.95], [-0.96, 9.27, 15.6], [-0.96, 4.24, 15.85], [-2.88, 10.54, 16.7], [-2.88, 6.0, 16.97], [-0.96, 7.75, 17.62], [-2.88, 2.14, 18.65], [-0.96, 0.39, 19.3], [-0.96, 4.93, 19.57], [-2.88, 9.85, 20.42], [-2.88, 3.66, 20.67], [-0.96, 7.56, 21.32], [-0.96, 1.37, 21.57], [-2.88, 6.29, 22.42], [-2.88, 10.83, 22.69], [-0.96, 9.08, 23.34], [-2.88, 3.38, 24.42], [-0.97, 5.22, 25.04], [-1.02, 0.57, 25.41], [-2.88, 6.98, 26.27], [-2.88, 1.95, 26.44], [-0.95, 9.44, 27.18], [-0.96, 4.25, 27.33], [-2.87, 10.44, 28.52], [-2.88, 5.95, 28.48], [-0.76, 7.61, 29.1], [-10.57, 2.08, 7.2], [-8.65, 0.43, 7.89], [-8.65, 4.95, 7.94], [-10.56, 9.77, 9.01], [-10.56, 3.83, 9.13], [-8.64, 7.6, 9.88], [-8.64, 1.31, 10.16], [-10.56, 6.25, 10.91], [-10.57, 10.8, 11.25], [-8.64, 9.02, 11.93], [-10.56, 3.47, 12.93], [-8.64, 5.22, 13.58], [-8.64, 0.68, 13.85], [-10.56, 6.98, 14.7], [-10.56, 1.95, 14.95], [-8.64, 9.27, 15.6], [-8.64, 4.24, 15.85], [-10.56, 10.54, 16.7], [-10.56, 6.0, 16.97], [-8.64, 7.75, 17.62], [-10.56, 2.14, 18.65], [-8.64, 0.39, 19.3], [-8.64, 4.93, 19.57], [-10.56, 9.85, 20.42], [-10.56, 3.66, 20.67], [-8.64, 7.56, 21.32], [-8.64, 1.37, 21.57], [-10.56, 6.29, 22.42], [-10.56, 10.83, 22.69], [-8.64, 9.08, 23.34], [-10.69, 3.42, 24.33], [-8.63, 5.16, 24.93], [-8.63, 0.81, 25.22], [-10.51, 6.88, 26.0], [-10.55, 1.99, 26.39], [-8.63, 9.45, 26.8], [-8.63, 4.04, 27.11], [-10.46, 10.61, 28.13], [-10.48, 6.03, 28.31], [-8.64, 7.88, 28.73], [-11.48, 1.69, 50.42], [-11.48, 4.49, 49.51], [-1.4, 3.09, 47.89], [-10.04, 3.1, 47.89], [-11.49, 1.69, 46.28], [-11.48, 4.5, 45.44], [-11.48, 1.7, 43.34], [-11.48, 4.5, 42.5], [-1.41, 3.1, 40.9], [-10.04, 3.1, 40.9], [-11.48, 1.69, 39.3], [-11.48, 4.5, 38.47], [-11.48, 1.7, 36.36], [-11.49, 4.5, 35.56], [-1.4, 3.09, 33.92], [-10.06, 3.09, 33.92], [-11.49, 1.7, 32.33], [-11.5, 4.51, 31.35], [-11.48, 7.3, 50.42], [-11.48, 10.1, 49.51], [-1.4, 8.7, 47.89], [-10.04, 8.7, 47.89], [-11.49, 7.3, 46.28], [-11.48, 10.11, 45.44], [-11.48, 7.31, 43.34], [-11.48, 10.11, 42.5], [-1.41, 8.71, 40.9], [-10.04, 8.71, 40.9], [-11.48, 7.3, 39.3], [-11.48, 10.11, 38.47], [-11.48, 7.31, 36.36], [-11.49, 10.11, 35.52], [-1.41, 8.73, 33.94], [-10.05, 8.73, 33.93], [-11.51, 7.32, 32.32], [-11.49, 10.16, 31.48], [-8.6, 10.11, 50.42], [-8.61, 1.69, 49.51], [-10.04, 0.29, 47.89], [-7.16, 0.29, 47.89], [-8.61, 10.11, 46.28], [-8.6, 1.7, 45.44], [-8.6, 10.11, 43.34], [-8.6, 1.7, 42.5], [-10.05, 0.29, 40.9], [-7.17, 0.29, 40.9], [-8.61, 10.11, 39.3], [-8.6, 1.7, 38.47], [-8.6, 10.11, 36.36], [-8.6, 1.69, 35.55], [-10.02, 0.31, 33.92], [-7.19, 0.31, 33.92], [-8.6, 10.14, 32.32], [-8.61, 1.7, 31.36], [-5.73, 1.69, 50.42], [-5.73, 4.49, 49.51], [-7.16, 3.09, 47.89], [-4.29, 3.1, 47.89], [-5.73, 1.69, 46.28], [-5.72, 4.5, 45.44], [-5.73, 1.7, 43.34], [-5.73, 4.5, 42.5], [-7.17, 3.1, 40.9], [-4.29, 3.1, 40.9], [-5.73, 1.69, 39.3], [-5.72, 4.5, 38.47], [-5.73, 1.7, 36.36], [-5.72, 4.5, 35.56], [-7.15, 3.09, 33.92], [-4.3, 3.09, 33.92], [-5.72, 1.7, 32.33], [-5.71, 4.51, 31.35], [-8.6, 4.5, 50.42], [-8.61, 7.3, 49.51], [-10.04, 5.9, 47.89], [-7.16, 5.9, 47.89], [-8.61, 4.5, 46.28], [-8.6, 7.31, 45.44], [-8.6, 4.5, 43.34], [-8.6, 7.31, 42.5], [-10.05, 5.9, 40.9], [-7.17, 5.9, 40.9], [-8.61, 4.5, 39.3], [-8.6, 7.31, 38.47], [-8.6, 4.5, 36.36], [-8.6, 7.3, 35.5], [-10.09, 5.86, 33.96], [-7.12, 5.86, 33.96], [-8.6, 4.47, 32.4], [-8.6, 7.22, 31.65], [-5.73, 7.3, 50.42], [-5.73, 10.1, 49.51], [-7.16, 8.7, 47.89], [-4.29, 8.7, 47.89], [-5.73, 7.3, 46.28], [-5.72, 10.11, 45.44], [-5.73, 7.31, 43.34], [-5.73, 10.11, 42.5], [-7.17, 8.71, 40.9], [-4.29, 8.71, 40.9], [-5.73, 7.3, 39.3], [-5.72, 10.11, 38.47], [-5.73, 7.31, 36.36], [-5.72, 10.11, 35.52], [-7.16, 8.73, 33.93], [-4.29, 8.73, 33.94], [-5.7, 7.32, 32.32], [-5.72, 10.16, 31.48], [-2.85, 10.11, 50.42], [-2.85, 1.69, 49.51], [-4.28, 0.29, 47.89], [-1.41, 0.29, 47.89], [-2.85, 10.11, 46.28], [-2.85, 1.7, 45.44], [-2.85, 10.11, 43.34], [-2.85, 1.7, 42.5], [-4.29, 0.29, 40.9], [-1.41, 0.29, 40.9], [-2.85, 10.11, 39.3], [-2.85, 1.7, 38.47], [-2.85, 10.11, 36.36], [-2.85, 1.69, 35.54], [-4.27, 0.32, 33.92], [-1.43, 0.32, 33.92], [-2.85, 10.16, 32.28], [-2.85, 1.73, 31.37], [-2.85, 4.5, 50.42], [-2.85, 7.3, 49.51], [-4.28, 5.9, 47.89], [-1.41, 5.9, 47.89], [-2.85, 4.5, 46.28], [-2.85, 7.31, 45.44], [-2.85, 4.5, 43.34], [-2.85, 7.31, 42.5], [-4.29, 5.9, 40.9], [-1.41, 5.9, 40.9], [-2.85, 4.5, 39.3], [-2.85, 7.31, 38.47], [-2.85, 4.5, 36.36], [-2.85, 7.31, 35.51], [-4.31, 5.88, 33.95], [-1.38, 5.88, 33.95], [-2.85, 4.48, 32.38], [-2.85, 7.28, 31.6]], "largest_force_eV_per_A": 0.057}, "run_times": ["structure search with the learned potential PET-MAD and D3 (264 atoms): 673 s on 16 vCPUs (AMD EPYC).", "r²SCAN+rVV10 potentials and edges of a bulk crystal in our DFT code, 2 runs (6 to 20 atoms): 6 to 9 s each on 16 vCPUs (AMD EPYC, Intel Xeon).", "HSE06 band edges of a bulk crystal in our DFT code, 2 runs (6 to 20 atoms): 18 to 19 s each on 16 vCPUs (AMD EPYC, Intel Xeon).", "r²SCAN+rVV10 relaxation of a slab in our DFT code, 3 runs (120 to 264 atoms): 106 to 1,180 s each on 16 vCPUs (AMD EPYC, Intel Xeon).", "r²SCAN+rVV10 single point of a slab in our DFT code, 3 runs (120 to 264 atoms): 47 to 271 s each on 16 vCPUs (AMD EPYC)."]}